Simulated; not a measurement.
{"property": "ideal shear strength", "host": "TaAl3", "host_structure": "D0₂₂", "load": "shear on (0 1 0) along [1 0 0]", "series": ["Ideal strengths of D0₂₂ TaAl3", "The ideal strength of D0₂₂ crystals in shear on (0 1 0) along [1 0 0]"], "definition": "The crystal's (0 1 0) planes, whose normal is z, are sheared evenly towards [1 0 0], which is x, with its atoms and the other five stresses relaxed. The ideal strength is the first peak of the true stress against the engineering strain, along a path that keeps the cell's periodicity and the symmetry that the load leaves. It is an upper bound for a crystal with no defects, and real ones usually fail far below it.", "method": "r²SCAN, PBEsol and RPBE each relaxed the crystal and followed its own path, in VASP 6.6.1 (a patched build), in a cell of 4 atoms with 3,087 k-points and Methfessel–Paxton smearing of 0.2 eV. All values are from plane waves to 600 eV and the PAW datasets Ta_sv_GW and Al. Stresses were corrected for the basis's Pulay stress. An optimiser of ours relaxed whatever the load's symmetry leaves free, until what was left should change the stress by about 1% or 0.02 GPa, though a point, even the peak, can be some 6% high where the crystal is about to give way. The highest point was then nudged, within that symmetry, and relaxed again more tightly. A fall of under 2% or 0.12 GPa isn't counted as a peak. The peak is the highest calculated point, so its strain can be off by half a step, and its stress can be about 2% low. The runs had no spin, and at the highest stress a start from parallel moments found no lower state. r²SCAN's path was tested near its highest stress, and further back if it was unstable there. The test took the phonons by finite displacements (Phonopy), at the 8 wavevectors of a supercell of 32 atoms with 135 k-points, and long waves in every direction from the elastic constants under that stress. It misses instabilities at other wavevectors, and any that has healed by that strain. Wavevectors are in the conventional cell's reciprocal vectors. There is no spin–orbit coupling, zero-point motion or temperature.", "known_errors": "On the cases calculated so far, the main method missed its check against published measurements, most of them taken from abstracts or at second hand: a crystal's lowest limit in shear differed from the stress at an indenter's first pop-in by 38% (1.9 GPa) at the median of 22 crystals, and was the higher in 12, and the order was right in 83% of the pairs whose measurements differ by over 30%. In a sample of cases, a finer k-mesh with less smearing moved most peaks by under 1%, but several metals' by up to 7%. Where a curve pauses, the mesh can also decide whether that pause counts as the first peak, and so change the value severalfold. Single points in a second code, our DFT code, on the same structures gave most peak stresses within 2%, and all over 1 GPa within 6%. A metal's first slope is less certain than its peak. ", "peak_stress_GPa": {"r2SCAN": 25.0, "PBEsol": 23.4, "RPBE": 20.9}, "agreement": "The methods span 4.1 GPa, or 18% of their mean size.", "strain_at_the_peak_percent": {"r2SCAN": 24.5, "PBEsol": 24.5, "RPBE": 24.5}, "how_the_path_ends": {"r2SCAN, PBEsol and RPBE": "The stress passes through a smooth peak."}, "earlier_instability": "In r²SCAN no tested phonon or long wave is clearly unstable at a strain of 21.0%, where the stress is 96% of its highest.", "peak_stress_over_modulus_under_this_load_r2SCAN": 0.168, "unstrained_crystal": {"space_group": "I4/mmm (139)", "conventional_cell_to_which_the_indices_refer": {"r2SCAN": {"a_ang": 3.833, "c_ang": 8.496}, "PBEsol": {"a_ang": 3.83, "c_ang": 8.503}, "RPBE": {"a_ang": 3.882, "c_ang": 8.61}}, "modulus_under_this_load_from_the_elastic_constants_r2SCAN_GPa": 148, "the_same_from_a_parabola_through_the_path's_first_three_points_r2SCAN_GPa": 149, "structure_r2SCAN": {"cell_ang": [[-1.916, -4.248, 1.916], [1.916, -4.248, -1.916], [1.916, 4.248, 1.916]], "atoms_ang": ["Ta 0.000 0.000 0.000", "Al 0.000 -4.248 0.000", "Al 0.000 -2.124 1.916", "Al 1.916 -2.124 0.000"]}}, "path_r2SCAN": {"columns": ["strain_percent", "stress_GPa", "energy_meV_per_atom", "volume_change_percent", "strain_along_z_percent", "the_Al–Al_bond_that_stretches_most_ang"], "rows": ["0.0 | 0.0 | 0.0 | 0.0 | 0.0 | 2.71", "1.4 | 2.07 | 1.4 | 0.0 | 0.0 | 2.73", "3.5 | 5.15 | 8.8 | 0.1 | 0.2 | 2.76", "7.0 | 10.1 | 34.8 | 0.6 | 0.7 | 2.816", "10.5 | 14.6 | 76.9 | 1.3 | 1.5 | 2.876", "14.0 | 18.5 | 133.2 | 2.2 | 2.5 | 2.941", "17.5 | 21.7 | 201.4 | 3.4 | 3.9 | 3.01", "21.0 | 24.1 | 279.2 | 4.7 | 5.4 | 3.081", "24.5 | 25.0 | 362.9 | 6.1 | 7.6 | 3.156", "28.0 | 24.7 | 447.5 | 7.7 | 9.9 | 3.235", "31.5 | 22.8 | 528.2 | 9.3 | 12.7 | 3.317"]}, "tests_of_stability_r2SCAN": {"columns": ["strain_percent", "lowest_phonon", "stiffness_of_the_softest_long_wave_GPa"], "rows": ["21.0 | 2.40 THz at q = (0, 0, 1) | 32.7"]}, "path_PBEsol_strain_percent_and_stress_GPa": "0.0 0.0; 1.4 1.97; 3.5 4.9; 7.0 9.58; 10.5 13.8; 14.0 17.5; 17.5 20.5; 21.0 22.7; 24.5 23.4; 28.0 22.8", "path_RPBE_strain_percent_and_stress_GPa": "0.0 0.0; 1.4 1.78; 3.5 4.42; 7.0 8.64; 10.5 12.5; 14.0 15.8; 17.5 18.5; 21.0 20.4; 24.5 20.9; 28.0 20.2", "at_the_highest_stress_r2SCAN": {"space_group": "C2/m (12)", "stresses_xx_yy_zz_yz_xz_xy_GPa_tension_positive": [0.0, -0.01, 0.01, 0.0, 25.0, 0.0], "bonds_in_the_cell_with_their_lengths_unstrained_and_here_ang": ["2 Ta–Al: 2.71 to 3.16", "2 Al–Al: 2.71 to 3.16", "4 Ta–Al: 2.86 to 2.97", "4 Al–Al: 2.86 to 2.97", "4 Ta–Al: 2.86 to 2.84", "4 Al–Al: 2.86 to 2.84", "2 Ta–Al: 2.71 to 2.52", "2 Al–Al: 2.71 to 2.52"], "structure": {"cell_ang": [[-1.451, -4.182, 2.061], [1.451, -4.182, -2.061], [2.39, 4.182, 2.061]], "atoms_ang": ["Ta 0.000 0.000 0.000", "Al 0.000 -4.182 0.000", "Al 0.470 -2.093 2.061", "Al 1.921 -2.090 0.000"]}}, "run_times": ["r²SCAN relaxation of the crystal, in VASP (4 atoms): 631 s on 16 vCPUs (AMD EPYC).", "r²SCAN relaxations along the path, in VASP, 4 runs (4 atoms): 424 to 1,395 s each on 16 vCPUs (AMD EPYC).", "r²SCAN single point at the peak, and a trial of moments, in VASP (4 atoms): 978 s on 16 vCPUs (AMD EPYC).", "r²SCAN phonons and stiffness of the unstrained crystal, in VASP (32 atoms): 1,838 s on 32 vCPUs (Intel Xeon).", "r²SCAN phonons and stiffness of the strained crystal, in VASP (32 atoms): 7,182 s on 32 vCPUs (AMD EPYC).", "PBEsol relaxation of the crystal, in VASP (4 atoms): 64 s on 16 vCPUs (AMD EPYC).", "PBEsol relaxations along the path, in VASP (4 atoms): 1,043 s on 16 vCPUs (Intel Xeon).", "RPBE relaxation of the crystal, in VASP (4 atoms): 93 s on 16 vCPUs (AMD EPYC).", "RPBE relaxations along the path, in VASP (4 atoms): 1,393 s on 16 vCPUs (AMD EPYC)."]}